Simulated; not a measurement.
{"formula": "SrGa3CmO7", "space_group": "Cmm2", "property": "Bader charges", "method": {"name": "r²SCAN, with Bader's analysis of the density", "program": "our DFT code", "known_error": "In our tests on over 100 crystals, our DFT code's and VASP's mean charges of an element differed by 0.01 e in the median, and by about 0.3 e at most, in perchlorates, where our DFT code's match a calculation with all the electrons."}, "notes": ["Sites are numbered by element in the order of the structure's list, and are given only where an element's atoms differ by 0.05 e or more.", "A Bader charge is not an oxidation state: in a salt it's usually smaller, and in an alloy it also counts how the atoms share the space.", "Our own script averages the atoms' charges, and gives any maximum of the density on a bond between two like atoms of a non-metal or metalloid to those atoms.", "The values leave out spin–orbit coupling.", "The remaining notes are on the crystal's structure and ground state.", "Nearly all the compounds of Cm from which the hull is built are copies of like elements' compounds, so a missing competing phase is likelier than usual.", "The gap in r²SCAN is typically 20 to 30% too narrow, by our tests.", "With spin–orbit coupling a gap in r²SCAN is usually too narrow, so it needn't be nearer the real one than the gap without.", "r²SCAN can choose the wrong magnetic order, or give one to a crystal that really has none."], "structure": {"cell": {"a": 11.242, "b": 11.367, "c": 5.29}, "sites": [["Sr", "4e", 0, 0.1617, 0], ["Ga", "4c", 0.25, 0.25, 0.4941], ["Ga", "4d", 0.1472, 0, 0.5258], ["Ga", "4e", 0, 0.3581, 0.4565], ["Cm", "4d", 0.3387, 0, 0.9785], ["O", "2a", 0, 0, 0.6693], ["O", "2b", 0, 0.5, 0.2851], ["O", "4d", 0.1533, 0, 0.1869], ["O", "4e", 0, 0.3713, 0.7971], ["O", "8f", 0.1267, 0.2915, 0.2877], ["O", "8f", 0.2195, 0.1231, 0.702]], "relaxed_in": "r²SCAN", "starting_structure": "a guess, made by putting other elements into another crystal's structure, with its cell estimated from like compounds, by learned potentials and a fit to DFT's volumes"}, "values": {"mean_charges_e": {"Sr": 1.66, "Ga": 1.89, "Cm": 2.2, "O": -1.36}, "charges_of_unlike_sites_e": {"Ga1": 1.92, "Ga2": 1.87, "Ga3": 1.87}, "mean_basin_volumes_Å3": {"Sr": 17.3, "Ga": 8.9, "Cm": 17.9, "O": 15.3}}, "ground_state": {"method": "r²SCAN", "program": "our DFT code", "energy_above_hull_meV_per_atom": 3, "magnetic_order": "antiferromagnetic"}, "run_times": {"this_property": ["Our DFT code, r²SCAN single point with Bader charges (24 atoms, 128 k-points, spin-polarised): 1.7 min on 16 vCPUs (Intel Xeon)."]}}